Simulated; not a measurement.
{"material": "Fm-3m Co(111) on I4/mmm K₂UO₄(001)", "family": "metals on semiconductors and insulators", "design": {"substrate": "K2UO4", "film": "Co Fm-3m", "fit": 1}, "method": "One abrupt interface between two stoichiometric slabs in vacuum, at 0 K, with the film strained to the substrate. Indices are on the axes of each space group's standard setting. Each crystal was relaxed beforehand in r²SCAN+rVV10 in VASP. The learned potential PET-MAD ranked its faces and endings, and with D3 chose the arrangement, and but for magnetic metals and some other magnets set the film's thinning and inner displacements and each slab's far face, which DFT holds as they are. r²SCAN+rVV10 in our DFT code (PAW, 480 eV, dipole correction) relaxed up to 6 Å on each side of the interface, and the same atoms of each slab alone, for up to three pairs of endings. The values are those of the pair with the highest work of separation less the cost of its two cuts, which is the potential's less what the bare slabs gain in DFT. Band edges are those of the unstrained bulk crystals in HSE06, plus any spin–orbit shift from r²SCAN in VASP, lined up by the atoms' potentials in each slab's middle, and followed to the interface along any field there.", "check_against_measurements": {"summary": "The barriers were compared with published measurements on 249 pairs, whatever face was measured and with a pair's two barriers related by its measured gap, and were 0.45 eV off for electrons and 0.53 for holes (root mean square), with the largest misses on wide gaps. Their differences between two substrates under one metal beat predicting none, though for electrons only narrowly without the gaps of over 5 eV, but those between two metals on one substrate didn't: they were 0.44 eV off against 0.38, though 70% of those measured at 0.2 eV or more had the right sign. The works were compared with those of 62 pairs, mostly from liquid drops on ceramics or glass and then raised by 28% (the median by which the solid metals' calculated surface energies exceed their liquids' measured surface tensions), and were 0.76 J/m² too high on average, most of all on nitrides, SiC and diamond, and their differences were worse than predicting none (1.04 against 0.54 J/m²). The dipole is unchecked. Where two metals' barriers were calculated to differ by 0.65 eV or more, the measured difference was typically a third of that, so a ranking of metals is the calculation's, and may not hold in real contacts. The 25 electron barriers that were calculated at 0.6 eV or less, with 1.5 eV or more for holes, were 0.5 eV too low on average. About a fifth of the library was added after this comparison: most of its magnets, ordered alloys and semimetals, every crystal of over 24 atoms, and those with Pr, Nd or a noble gas. Eleven electron barriers with those metals, seven of them Cr's, were then 0.77 eV off, or 0.43 without Cr on BN, which was 2.2 eV too low. Three more were stopped unfinished.", "properties": {"electron barrier": {"bar": "missed, with an error in a change of substrate of 0.63 eV, against a bar of 0.40 and 1.31 for predicting no change", "least_change_taken_as_resolved": "0.65 eV"}, "hole barrier": {"bar": "missed, with an error in a change of substrate of 0.80 eV, against a bar of 0.40 and 1.71 for predicting no change", "least_change_taken_as_resolved": "0.8 eV"}}, "failed": {"a barrier's change between two metals on one substrate": "an error of 0.44 eV, against a bar of 0.40 and 0.38 for predicting no change", "work of separation": "an error in a change of 1.04 J/m², against a bar of 0.45 and 0.54 for predicting no change"}}, "known_limit": "Against measurements of liquid metals on crystals with a gap, this method's works of separation did worse than predicting no change. They are those of ideal, clean faces, and can be many times the measured ones, above all on diamond, SiC and nitrides.", "warnings": ["Nothing tests how far the two crystals would react in time, or whether this interface could be grown. Other faces, endings or oxygen contents can give very different values."], "caution": "Some of these results are doubtful; see the notes after them.", "substrate": {"formula": "K2UO4", "space_group": "I4/mmm", "lattice_lengths_A": [4.313, 4.313, 13.158], "face": "(001)", "cells_in_the_ending": 1, "outer_planes_before_relaxing": "KO, UO₂ at 2.0 Å", "on_the_relaxed_bare_face": "each element's outermost atom lies at a depth of 0.0 Å for K, 0.0 Å for O and 2.0 Å for U", "hse06_gap_eV": 3.28, "r2scan_rvv10_gap_without_spin_orbit_coupling_eV": 2.23, "spin_orbit_coupling_included": true, "bare_ionisation_energy_eV": 4.69, "bare_electron_affinity_eV": 1.41}, "film": {"formula": "Co", "space_group": "Fm-3m", "lattice_lengths_A": [3.502, 3.502, 3.502], "face": "(111)", "cells_in_the_ending": 1, "outer_planes_before_relaxing": "Co, Co at 2.0 Å", "note": "The lattice lengths are the unstrained crystal's, and the bare levels the strained film's.", "bare_work_function_eV": 5.05}, "fit": "10 cells of Co(111) on 3 of K₂UO₄(001), with [1-21] along [010], in 55.8 Å² and 123 atoms; the film is strained by +4.5% and +0.5% in the plane and −2.8% along its normal", "values": {"electron_barrier_eV": 0.96, "hole_barrier_eV": 2.32, "work_of_separation_J_per_m2": 0.45, "shortest_distance_across_A": 2.03, "interface_dipole_eV": 2.69}, "standard_errors": {}, "definitions": {"electron_barrier_eV": "The substrate's conduction edge less the Fermi level.", "hole_barrier_eV": "The Fermi level less the substrate's valence edge.", "work_of_separation_J_per_m2": "The energy to part the interface into two relaxed slabs, with the film still strained.", "shortest_distance_across_A": "The shortest distance between an atom of the substrate and one of the film.", "interface_dipole_eV": "How far joining raises the film's levels against the substrate's, from where a common vacuum level puts them."}, "search": ["the learned potential PET-MAD, with D3's dispersion, relaxed 32 placings, and has a work of separation of 0.53 J/m² for this one", "K₂UO₄ ends, before relaxing and in one cell of its face, in KO, UO₂ at 2.0 Å", "the potential has no spin, and was given Ni in place of Co", "in the search, ferromagnetic Co kept its bulk's structure throughout"], "other_endings": [], "bonding": "shortest distance across 2.03 Å (Co–O, the film's atom first); contacts within 1.17 times their covalent radii and 0.7 Å of both atoms' shortest: Co–O 1.8 per nm² at 2.03 Å, Co–K 16.1 per nm² at 3.01–3.70 Å", "structure": {"cell_A": [[4.313, 0.0, 0.0], [0.0, 12.939, 0.0], [0.0, 0.0, 43.2]], "symbols": "K O U O O O K K O U O O O K K O U O O O K K O U O O O K K O U O O O K K O U O O O K K O U O O O K K O U O O O K K O U O O O K Co Co Co Co Co Co Co Co Co Co Co Co Co Co Co Co Co Co Co Co Co Co Co Co Co Co Co Co Co Co Co Co Co Co Co Co Co Co Co Co Co Co Co Co Co Co Co Co Co Co Co Co Co Co Co Co Co Co Co Co", "substrate_atoms": 63, "positions_from_the_learned_potential_A": [[2.15, 2.16, 6.75], [4.31, 4.32, 6.8], [4.31, 4.32, 8.71], [2.15, 4.31, 8.7], [4.3, 2.16, 8.71], [4.31, 4.32, 10.64], [2.16, 2.16, 10.71], [4.31, 4.31, 13.26], [2.16, 2.16, 13.32], [2.16, 2.16, 15.26], [4.31, 2.16, 15.26], [2.16, 4.31, 15.26], [2.16, 2.16, 17.19], [0.0, 0.0, 17.25], [2.16, 2.14, 19.82], [4.31, 4.23, 19.86], [0.0, 12.93, 21.82], [2.16, 12.93, 21.8], [0.0, 2.15, 21.86], [0.01, 12.89, 23.73], [2.16, 2.16, 23.74], [2.15, 6.47, 6.75], [4.31, 8.63, 6.8], [4.31, 8.63, 8.71], [2.15, 8.63, 8.7], [4.3, 6.47, 8.71], [4.31, 8.63, 10.64], [2.16, 6.48, 10.71], [4.31, 8.63, 13.26], [2.16, 6.47, 13.32], [2.16, 6.47, 15.26], [4.31, 6.47, 15.26], [2.16, 8.63, 15.26], [2.16, 6.47, 17.19], [0.0, 4.31, 17.25], [2.16, 6.45, 19.8], [0.0, 8.65, 19.82], [0.0, 4.31, 21.79], [2.16, 4.3, 21.77], [0.0, 6.46, 21.68], [0.0, 4.39, 23.69], [2.15, 6.47, 23.72], [2.15, 10.78, 6.75], [4.31, 0.01, 6.8], [4.31, 0.0, 8.71], [2.15, 0.0, 8.7], [4.3, 10.79, 8.71], [4.31, 0.0, 10.64], [2.16, 10.79, 10.71], [4.31, 12.94, 13.26], [2.16, 10.78, 13.32], [2.16, 10.78, 15.26], [4.31, 10.78, 15.26], [2.16, 12.94, 15.26], [2.16, 10.78, 17.19], [0.0, 8.63, 17.25], [2.16, 10.79, 19.82], [0.0, 0.03, 19.88], [0.0, 8.62, 21.75], [2.16, 8.62, 21.73], [0.0, 10.77, 21.76], [0.01, 8.58, 23.65], [2.15, 10.74, 23.72], [2.8, 12.64, 36.45], [3.52, 11.35, 34.49], [2.08, 11.35, 32.52], [2.8, 12.64, 30.56], [3.52, 11.35, 28.59], [2.08, 11.35, 26.62], [2.8, 2.29, 36.45], [3.52, 1.0, 34.49], [2.08, 1.0, 32.52], [2.8, 2.29, 30.56], [3.52, 1.0, 28.59], [2.08, 1.0, 26.62], [0.64, 1.0, 36.45], [1.36, 12.64, 34.49], [4.24, 12.64, 32.52], [0.64, 1.0, 30.56], [1.36, 12.64, 28.59], [4.24, 12.64, 26.62], [2.8, 4.88, 36.45], [3.52, 3.59, 34.49], [2.08, 3.59, 32.52], [2.8, 4.88, 30.56], [3.52, 3.59, 28.59], [2.08, 3.59, 26.62], [0.64, 3.59, 36.45], [1.36, 2.29, 34.49], [4.24, 2.29, 32.52], [0.64, 3.59, 30.56], [1.36, 2.29, 28.59], [4.24, 2.29, 26.62], [2.8, 7.47, 36.45], [3.52, 6.17, 34.49], [2.08, 6.17, 32.52], [2.8, 7.47, 30.56], [3.52, 6.17, 28.59], [2.08, 6.17, 26.62], [0.64, 6.17, 36.45], [1.36, 4.88, 34.49], [4.24, 4.88, 32.52], [0.64, 6.17, 30.56], [1.36, 4.88, 28.59], [4.24, 4.88, 26.62], [2.8, 10.05, 36.45], [3.52, 8.76, 34.49], [2.08, 8.76, 32.52], [2.8, 10.05, 30.56], [3.52, 8.76, 28.59], [2.08, 8.76, 26.62], [0.64, 8.76, 36.45], [1.36, 7.47, 34.49], [4.24, 7.47, 32.52], [0.64, 8.76, 30.56], [1.36, 7.47, 28.59], [4.24, 7.47, 26.62], [0.64, 11.35, 36.45], [1.36, 10.05, 34.49], [4.24, 10.05, 32.52], [0.64, 11.35, 30.56], [1.36, 10.05, 28.59], [4.24, 10.05, 26.62]], "relaxed_positions_A": [[2.15, 2.16, 6.75], [4.31, 4.32, 6.8], [4.31, 4.32, 8.71], [2.15, 4.31, 8.7], [4.3, 2.16, 8.71], [4.31, 4.32, 10.64], [2.16, 2.16, 10.71], [4.31, 4.31, 13.26], [2.16, 2.16, 13.32], [2.16, 2.16, 15.26], [4.31, 2.16, 15.26], [2.16, 4.31, 15.26], [2.16, 2.16, 17.19], [0.0, 0.0, 17.25], [2.15, 2.09, 19.87], [4.31, 4.17, 19.9], [-0.01, 12.92, 22.0], [2.14, 12.93, 21.98], [-0.01, 2.1, 22.0], [-0.03, 12.83, 24.04], [2.15, 2.22, 23.77], [2.15, 6.47, 6.75], [4.31, 8.63, 6.8], [4.31, 8.63, 8.71], [2.15, 8.63, 8.7], [4.3, 6.47, 8.71], [4.31, 8.63, 10.64], [2.16, 6.48, 10.71], [4.31, 8.63, 13.26], [2.16, 6.47, 13.32], [2.16, 6.47, 15.26], [4.31, 6.47, 15.26], [2.16, 8.63, 15.26], [2.16, 6.47, 17.19], [0.0, 4.31, 17.25], [2.15, 6.44, 19.82], [-0.01, 8.7, 19.84], [-0.01, 4.3, 21.82], [2.15, 4.29, 21.81], [-0.01, 6.45, 21.66], [-0.01, 4.43, 23.72], [2.15, 6.48, 23.7], [2.15, 10.78, 6.75], [4.31, 0.01, 6.8], [4.31, 0.0, 8.71], [2.15, 0.0, 8.7], [4.3, 10.79, 8.71], [4.31, 0.0, 10.64], [2.16, 10.79, 10.71], [4.31, 12.94, 13.26], [2.16, 10.78, 13.32], [2.16, 10.78, 15.26], [4.31, 10.78, 15.26], [2.16, 12.94, 15.26], [2.16, 10.78, 17.19], [0.0, 8.63, 17.25], [2.15, 10.85, 19.86], [-0.01, 0.04, 20.04], [-0.01, 8.61, 21.76], [2.15, 8.62, 21.75], [-0.01, 10.82, 21.88], [-0.01, 8.54, 23.65], [2.14, 10.67, 23.74], [2.91, 12.65, 36.46], [3.63, 11.35, 34.49], [2.19, 11.35, 32.53], [2.85, 12.65, 30.52], [3.54, 11.38, 28.49], [2.04, 11.37, 26.67], [2.91, 2.3, 36.46], [3.63, 1.0, 34.49], [2.19, 1.0, 32.53], [2.86, 2.28, 30.53], [3.53, 0.96, 28.49], [2.04, 1.0, 26.65], [0.76, 1.0, 36.46], [1.47, 12.65, 34.49], [4.35, 12.65, 32.53], [0.69, 1.0, 30.54], [1.32, 12.65, 28.51], [4.19, 12.69, 26.06], [2.91, 4.88, 36.46], [3.63, 3.59, 34.49], [2.19, 3.59, 32.53], [2.86, 4.88, 30.54], [3.52, 3.6, 28.53], [2.04, 3.59, 26.68], [0.76, 3.59, 36.46], [1.47, 2.3, 34.49], [4.35, 2.3, 32.53], [0.7, 3.58, 30.56], [1.35, 2.3, 28.57], [4.2, 2.3, 26.64], [2.91, 7.47, 36.46], [3.63, 6.18, 34.49], [2.19, 6.18, 32.53], [2.86, 7.47, 30.55], [3.53, 6.17, 28.53], [2.04, 6.18, 26.7], [0.76, 6.18, 36.46], [1.47, 4.88, 34.49], [4.35, 4.88, 32.53], [0.7, 6.18, 30.56], [1.34, 4.88, 28.55], [4.2, 4.88, 26.54], [2.91, 10.06, 36.46], [3.63, 8.76, 34.49], [2.19, 8.76, 32.53], [2.86, 10.07, 30.53], [3.52, 8.77, 28.54], [2.04, 8.77, 26.67], [0.76, 8.76, 36.46], [1.47, 7.47, 34.49], [4.35, 7.47, 32.53], [0.7, 8.77, 30.56], [1.35, 7.48, 28.56], [4.2, 7.48, 26.61], [0.76, 11.35, 36.46], [1.47, 10.06, 34.49], [4.35, 10.06, 32.53], [0.69, 11.36, 30.54], [1.35, 10.06, 28.56], [4.19, 10.07, 26.62]], "largest_force_eV_per_A": 0.146}, "notes_on_the_results": {"warnings": ["Relaxation hadn't settled in the joined cell (0.15 eV/Å)."]}, "run_times": ["structure search with the learned potential PET-MAD and D3 (123 atoms): 159 s on 16 vCPUs (AMD EPYC).", "r²SCAN+rVV10 potentials and edges of a bulk crystal in our DFT code (7 atoms): 7 s on 16 vCPUs (AMD EPYC).", "HSE06 band edges of a bulk crystal in our DFT code (7 atoms): 39 s on 16 vCPUs (AMD EPYC).", "r²SCAN+rVV10 relaxation of a slab in our DFT code, 4 runs (63 to 123 atoms): 238 to 10,612 s each on 16 vCPUs (AMD EPYC, Intel Xeon).", "r²SCAN+rVV10 single point of a slab in our DFT code (123 atoms): 5,535 s on 60 vCPUs (Intel Xeon).", "r²SCAN+rVV10 single point of a slab in our DFT code (63 atoms): 375 s on 16 vCPUs (AMD EPYC).", "r²SCAN+rVV10 relaxation of a slab in our DFT code (60 atoms): 241 s on 16 vCPUs (Intel Xeon).", "r²SCAN+rVV10 single point of a slab in our DFT code (60 atoms): 463 s on 16 vCPUs (Intel Xeon)."]}